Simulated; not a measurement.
{"reaction": "MoO2Br2 + BCl3 → MoO(BCl2O)Br2Cl", "what": "Addition in the gas: the B–Cl bond of BCl3 adds across Mo=O, with Cl going to Mo.", "about": "One reaction of two uncharged molecules in the gas. The first is a precursor for atomic layer or chemical vapour deposition, a fragment of one or the product of its earlier exchanges, and the other a co-reactant, etchant, by-product or radical that it may meet. Such reactions run where doses overlap, and are only analogues of those on a surface. The reaction was listed by rule, so the same pair may react faster in another way, and its molecules may never have been made. Each is taken as a monomer, though some, such as BH3 and many of Al's, dimerise. Formulas show which atoms are joined, and no multiple bonds.", "method": {"program": "PySCF 2.15.1, in Gaussian basis sets with density fitting. Elements beyond Kr have scalar-relativistic core potentials, and lighter ones no relativity.", "search": "The learned potential OrbMol-v2 searched each molecule's shapes, conformers and spins. It sought the path from random guesses with the bonds half made, and by drawing the free molecules together, and followed each saddle down on both sides. Isomers of one complex are taken to interconvert freely.", "structures": "The lowest few forms of each molecule and the lowest path's saddles were relaxed in ωB97X-D3(BJ), in def2-TZVP with def2-SVP on C and H. So were that path's intermediates, and the reactants' complex and the deepest one where the potential binds them by over 34 kJ/mol, in one whole spin. That functional also gave the harmonic vibrations (by finite differences), the dipoles, the Mayer bond orders and the Hirshfeld charges, whose free atoms are spherical, spin-restricted Hartree–Fock ones.", "energies": "Single points on those structures in def2-TZVPD, with no counterpoise correction. ωB97M-V is the main method, and each molecule has the spin that is lowest in it. Open shells are unrestricted, and so is a singlet saddle, pair's complex or molecule with a partly filled d shell, where ωB97X-D3(BJ) finds that lower. Those states were tested for stability only in that functional, from which the others start. The d⁰ molecules of Cr, Ru and Os were tested too, unless a doubt says otherwise, but are taken as open shells only where all four functionals prefer that by 8 kJ/mol or more, since exact exchange favours it. Other singlet molecules are restricted and untested. r²SCAN has no exact exchange, and usually puts barriers too low. Spin–orbit coupling is left out, but for the levels of free O, OH and halogen atoms, which are from separate first-order PBE0 runs in our DFT code.", "CCSD(T)": "On restricted Hartree–Fock orbitals with a frozen core, in def2-TZVPP, plus MP2's change on going to def2-QZVPP. It isn't extrapolated to a complete basis. Transition metals' outer s and p shells, and the d shells of Ga to Br and In to I, are correlated in these valence bases with no counterpoise correction, which overbinds their saddles and complexes (by up to 26 kJ/mol, or 39%, in a few tests in MP2).", "thermal_terms": "Ideal gases at 1 bar, of rigid rotors with unscaled harmonic vibrations, each in one conformer. The entropy of modes under about 100 cm⁻¹ is damped by Grimme's formula. All the methods share these terms.", "rates": "Transition-state theory from the free reactants over each saddle, with Eckart's tunnelling. That is in series with their meeting, as hard spheres 5 Å across, and with the products' parting, by detailed balance with such a meeting (or for a single product, with its falling apart at kT/h). They're forward rates, in the limit of high pressure, with any complex in a steady state. An error of 10 kJ/mol changes one eightfold at 300 °C. The shared entropies' error can be tenfold too, and isn't in the spread."}, "known_errors": ["Against measurements on small molecules, ωB97M-V missed three of our five marks. Its reaction enthalpies are off by 7 kJ/mol on average (8%) in 27 cases with no transition metal, which passed, and by 20 (24%) in 14 with one, which missed. Its 16 rates of abstraction are off threefold on average, which passed. Its 12 other rates are off twentyfold, and their changes between like cases by 106%, which missed. The worst are its only two of transition metals: Ti(NMe2)4 with NH3 is ten million times too slow, for no known reason, and Fe(CO)4 with H2, which changes spin, 20,000 times too fast. Its 20 activation energies are off by 7 kJ/mol (42%), which missed. In that order CCSD(T), which lacks that Ti case, is off by 6%, 16%, elevenfold, eightfold and 21%. Four more cases have no calculated rate. Nearly all the rates are of silanes and germanes, and none is of Mo, W, Ru, Rh or Ir, nor of an exchange between centres, a silylation, an addition to an oxo or a transfer of O.", "In 47 random cases with a rate, most of them small, a separate search from other random starts gave one over ten times higher in 1 (2%), by 300,000 times, and over ten times lower in 2.", "DFT refines only the potential's lowest saddle for a stage, unless that fails. "], "molecules": {"MoO2Br2": {"spin": "singlet", "charges_e": ["Mo +0.83"], "dipole_D": 1.25, "symmetry_number": 2}, "BCl3": {"spin": "singlet", "reacting_bonds": ["B–Cl 1.74 Å, order 1.33"], "charges_e": ["B +0.16"], "dipole_D": 0.0, "symmetry_number": 6}, "MoO(BCl2O)Br2Cl": {"spin": "singlet", "reacting_bonds": ["Mo–Cl 2.28 Å, order 1.11", "B–O 1.35 Å, order 1.28"], "charges_e": ["Mo +0.83", "B +0.20"], "dipole_D": 0.34, "symmetry_number": 1}}, "the_parted_bond_in_the_product": "B–Cl 3.41 Å, order 0.00", "reaction_enthalpy_at_298_K_kJ_mol": {"ωB97M-V": -36.2, "PW6B95-D3(BJ)": -49.3, "PBE0-D3(BJ)": -45.4, "r²SCAN-D4": -50.0, "CCSD(T)": -27.4, "range": "22.6 kJ/mol, 54% of their mean size", "signs": "agree"}, "of_which_zero_point_kJ_mol": 4.4, "reaction_entropy_at_298_K_J_mol_K": -161.2, "ωB97M-V_reaction_free_energy_at_1_bar_kJ_mol": {"100 °C": 25.0, "200 °C": 42.5, "300 °C": 59.9, "400 °C": 77.3}, "paths": [{"whole_spin": "singlet", "tries": 192, "path": "The lowest found. A lower one may exist.", "stages": [{"saddle_between": "the reactants' complex and the product, by descents in DFT", "imaginary_mode_cm-1": "36i", "enthalpy_over_the_free_reactants_at_298_K_kJ_mol": {"ωB97M-V": 9.8, "PW6B95-D3(BJ)": 5.9, "PBE0-D3(BJ)": 3.7, "r²SCAN-D4": 2.8, "CCSD(T)": 11.9, "range": "9.1 kJ/mol, of values near zero", "signs": "agree"}, "of_which_zero_point_kJ_mol": 2.4, "entropy_at_298_K_J_mol_K": -178.6, "parting": ["B–Cl 1.85 Å, order 1.05"], "forming": ["Mo–Cl 3.24 Å, order 0.20", "B–O 1.61 Å, order 0.62"], "charge_on_the_first_reactants_atoms_e": 0.31, "structure_Å": "Mo 0.00 0.00 0.00; Br 0.99 -0.53 2.06; Br -0.45 -2.02 -1.12; O 1.01 0.98 -0.99; O -1.43 0.75 0.24; Cl -0.43 2.98 -2.14; B 1.00 2.59 -1.11; Cl 2.60 3.03 -1.79; Cl 0.78 3.07 0.66"}]}], "rates": {"°C": [100, 200, 300, 400], "log10_rate_constant_cm3_per_molecule_and_s": {"ωB97M-V": [-17.2, -16.8, -16.6, -16.4], "PW6B95-D3(BJ)": [-16.7, -16.4, -16.2, -16.1], "PBE0-D3(BJ)": [-16.4, -16.2, -16.0, -15.9], "r²SCAN-D4": [-16.3, -16.1, -15.9, -15.8], "CCSD(T)": [-17.5, -17.1, -16.8, -16.5], "range": [1.2, 1.0, 0.9, 0.7]}, "ωB97M-V_log10_chance_per_collision": [-7.6, -7.3, -7.0, -6.9], "ωB97M-V_limited_at_300_°C_by": "a saddle", "ωB97M-V_tunnelling_factor_at_the_highest_saddle": [1.0, 1.0, 1.0, 1.0]}, "doubts": ["A single product has to lose its energy in collisions, so at a reactor's low pressure the rate can be far lower, or the product may fall apart in another way."], "run_times": ["search over shapes, conformers and spins, with the learned potential OrbMol-v2, 3 runs (4 to 9 atoms): 11 to 42 s each on 4 vCPUs (AMD EPYC).", "ωB97X-D3(BJ) relaxations and vibrations, and single points in four functionals, in PySCF (5 atoms): 280 s on 8 vCPUs (AMD EPYC).", "ωB97X-D3(BJ) relaxations and vibrations, and single points in four functionals, in PySCF (4 atoms): 66 s on 4 vCPUs (AMD EPYC).", "ωB97X-D3(BJ) relaxations and vibrations, and single points in four functionals, in PySCF (9 atoms): 1,835 s on 16 vCPUs (Intel Xeon).", "search for a reaction's path, with the learned potential OrbMol-v2, 2 runs (9 atoms): 143 to 333 s each on 16 vCPUs (AMD EPYC, Intel Xeon).", "ωB97X-D3(BJ) saddle search and vibrations, and single points in four functionals, in PySCF (9 atoms): 2,982 s on 16 vCPUs (AMD EPYC).", "CCSD(T) in a triple-zeta basis, and MP2 in that and a quadruple-zeta one, in PySCF, 2 runs (9 atoms): 3,131 to 3,992 s each on 32 vCPUs (AMD EPYC).", "CCSD(T) in a triple-zeta basis, and MP2 in that and a quadruple-zeta one, in PySCF (5 atoms): 796 s on 8 vCPUs (AMD EPYC).", "CCSD(T) in a triple-zeta basis, and MP2 in that and a quadruple-zeta one, in PySCF (4 atoms): 63 s on 4 vCPUs (AMD EPYC)."]}